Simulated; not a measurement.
{"title": "Cl dissolved in Ta₄N₅, between its sites and at its vacancies", "series": ["Cl in conducting nitrides, at vacancies", "Cl in conducting nitrides, between the sites", "Light impurities in Ta₄N₅, at N vacancies", "Light impurities in Ta₄N₅, at Ta vacancies", "Light impurities in Ta₄N₅, between the sites"], "method": "Plane-wave PAW DFT in VASP 6.6.1, in a neutral periodic cell of the ideal crystal, of fixed size, with no spin–orbit coupling. The supercells have no spin, though PBEsol tested the guest's main structures for a moment. The learned potentials PET-MAD-S 1.6 and PET-OMat-S 1.0 proposed structures and shaped the optimiser's steps, and give none of the values. r²SCAN relaxed them with quicker settings: a coarse 2×2×2 k-mesh, a smearing of 0.2 eV, a cutoff of 400 eV, and softer PAW datasets, some with fewer semicore shells. Those also gave the guest's force constants, by central differences with the host held still. Its final energies are single points at 500 eV, with the recommended or harder datasets, on a 5×5×5 mesh in the coarse mesh's density (Harris's energy), extrapolated from a smearing of 0.1 eV to none. For those each structure was given any symmetry that it had within 0.1 Å, and stretched to those datasets' lattice, which was relaxed at 800 eV. r²SCAN+rVV10, PBEsol and RPBE gave single points at those structures on the coarse mesh, stretched to each one's own lattice (for r²SCAN+rVV10 only to first order, by the pressure), and take r²SCAN's correction for the mesh and its force constants. Each relaxed its own gases and elements.", "search": "Each potential relaxed the guest from starts all over the crystal and within 2.8 Å of each vacancy, and shook the lowest forms. Forms with a neighbour of another element in the vacancy, and the guest at that neighbour's site, were also sought. r²SCAN screened the unlike low ones by single points, and relaxed the likeliest. A lower form can be missed, and the guest meets no other defect or guest. Twenty random cases were searched again, harder and from another seed but with the same potentials. They gave no lower interstitial, and one trap that was 0.04 eV lower. ", "definitions": "A solution energy is that of putting one guest atom in the crystal, in the lowest form found, and is positive where that costs energy. It's static unless it has the zero-point energies, of the guest and the gas alone. At a vacancy the guest may take the empty site or lie beside it, and the removed atom joins its own pure element (N₂ gas; body-centred cubic Ta), so those energies are lower in a crystal that is poor in that element, and the sites are not for one equilibrium. A binding energy is that gained when an interstitial guest meets a vacancy that is already there. A solubility is the guests per host atom in equilibrium with 1 bar of each named gas, for an ideal gas and guests that don't meet. Above about −2 it only says how far the guest's activity must fall for the solution to be dilute, and any compound that the guest forms with the host would cap it. Values at a temperature count the guest's own harmonic vibrations and its equivalent places, but not the host's vibrations, expansion, melting or changes of phase, which can be worth a decade or two. A relaxation volume is the defect's swelling of the crystal at a fixed shape: the rise in the cell's pressure times its volume, over the bulk modulus for an even scaling of the perfect crystal. A free crystal's can differ much where the crystal is anisotropic or its atoms shift under pressure, and a small one even in sign. The strain energy is roughly what the even swelling would release, and hasn't been taken off.", "known_errors": "We found no sound measurement for this sort of guest and host, so these values are unchecked. In tests, a still finer mesh moved solution and binding energies by up to 0.07 eV (6%) in eight cases, harder datasets at 600 eV by up to 0.04 eV (1%) in six, and a self-consistent density moved five solution energies by up to 0.03 eV (1%). Seventeen metals' vacancies were within 3% of a second program's. The fine mesh's own correction can be 0.6 eV (20 to 60%), so the other methods, which borrow it, aren't wholly independent. The cell's size wasn't tested. Relaxation volumes come from the coarse mesh, and were up to 12% off for five interstitials, and probably about 20% for copper's vacancy, though one doubtful test gave 50%.", "doubts": ["Some of these results are doubtful; see the notes after them."], "host": {"name": "Ta₄N₅", "structure": "rock salt with ordered vacancies on a fifth of the metal sites", "space_group": "I4/m (87)", "r²SCAN lattice constants, Å": [6.871, 6.871, 4.273], "r²SCAN bulk modulus, under a uniform stretch with no relaxation, GPa": 336, "supercell": "135 sites, about 13 Å or more from their images", "formation energy, eV per atom": {"r²SCAN": -1.24, "r²SCAN+rVV10": -1.31, "PBEsol": -1.26, "RPBE": -0.89}, "r²SCAN mean Bader charges, e": {"Ta": 2.13, "N": -1.7}}, "forms": {"as an interstitial": {"solution energy, eV": {"from Cl₂ gas": {"static": {"r²SCAN": 4.77, "r²SCAN+rVV10": 4.49, "PBEsol": 4.78, "RPBE": 5.39}, "with zero-point energies": {"r²SCAN": 4.82, "r²SCAN+rVV10": 4.54, "PBEsol": 4.83, "RPBE": 5.44}}, "from HCl, leaving H₂": {"static": {"r²SCAN": 5.75, "r²SCAN+rVV10": 5.46, "PBEsol": 5.72, "RPBE": 6.3}, "with zero-point energies": {"r²SCAN": 5.76, "r²SCAN+rVV10": 5.48, "PBEsol": 5.74, "RPBE": 6.32}}}, "agreement": "r²SCAN, r²SCAN+rVV10, PBEsol and RPBE put the static solution energy from Cl₂ gas from 4.49 to 5.39 eV, a spread of 19% of r²SCAN's value.", "log₁₀ of the solubility in this form": {"under Cl₂": {"100 °C": {"r²SCAN": -70.6, "r²SCAN+rVV10": -66.8, "PBEsol": -70.7, "RPBE": -79.0}, "400 °C": {"r²SCAN": -41.6, "r²SCAN+rVV10": -39.5, "PBEsol": -41.7, "RPBE": -46.3}, "800 °C": {"r²SCAN": -28.2, "r²SCAN+rVV10": -26.8, "PBEsol": -28.2, "RPBE": -31.1}}, "under HCl and H₂": {"100 °C": {"r²SCAN": -83.9, "r²SCAN+rVV10": -80.0, "PBEsol": -83.5, "RPBE": -91.4}, "400 °C": {"r²SCAN": -49.2, "r²SCAN+rVV10": -47.0, "PBEsol": -49.0, "RPBE": -53.4}, "800 °C": {"r²SCAN": -33.0, "r²SCAN+rVV10": -31.7, "PBEsol": -32.9, "RPBE": -35.7}}}, "r²SCAN's lowest form": {"form": "The guest lies 1.41 Å from the nearest site, which is one of N. Site with no atom of its own within 0.7 Å: N (1.4 Å from the guest). An atom of N (2.4 Å from the guest) lies off the sites, or shares one.", "guest's nearest atoms' distances, Å": {"N": [2.36, 2.48, 2.48, 2.48, 2.48, 2.86], "Ta": [2.5, 2.5, 2.5, 2.5]}, "guest's Bader charge, e": -0.57, "guest's Bader volume, Å³": 13.8, "quanta of the guest's vibrations, meV": [42, 42, 51], "relaxation volume, Å³": 9.6, "strain energy of the fixed cell, eV": 0.06, "atoms around the guest (x y z from it, Å)": "N 0.00 0.00 2.36; N -2.27 0.69 -0.74; N -0.69 -2.27 -0.74; N 0.69 2.27 -0.74; N 2.27 -0.69 -0.74; Ta -0.71 -1.86 1.50; Ta -1.86 0.71 1.50; Ta 1.86 -0.71 1.50; Ta 0.71 1.86 1.50; N 0.00 0.00 -2.86; Ta -2.79 -1.54 -0.75; Ta -1.54 2.79 -0.75; Ta 1.54 -2.79 -0.75; Ta 2.79 1.54 -0.75; N 1.27 -2.78 1.39; N -1.27 2.78 1.39; N 2.78 1.27 1.39; N -2.78 -1.27 1.39"}}, "at the N vacancy": {"site": "N has 2 kinds of site, and its lowest vacancy found is on the Wyckoff site 8h alone, and on the site 2b with the guest, so the binding energy includes that move.", "lone vacancy's formation energy, eV": {"r²SCAN": 2.77, "r²SCAN+rVV10": 2.97, "PBEsol": 2.93, "RPBE": 2.14}, "solution energy, with the making of the vacancy, eV": {"from Cl₂ gas": {"static": {"r²SCAN": 3.19, "r²SCAN+rVV10": 3.22, "PBEsol": 3.5, "RPBE": 3.24}, "with zero-point energies": {"r²SCAN": 3.22, "r²SCAN+rVV10": 3.26, "PBEsol": 3.54, "RPBE": 3.27}}, "from HCl, leaving H₂": {"static": {"r²SCAN": 4.16, "r²SCAN+rVV10": 4.19, "PBEsol": 4.44, "RPBE": 4.15}, "with zero-point energies": {"r²SCAN": 4.16, "r²SCAN+rVV10": 4.19, "PBEsol": 4.44, "RPBE": 4.15}}}, "binding energy, eV": {"static": {"r²SCAN": 4.36, "r²SCAN+rVV10": 4.23, "PBEsol": 4.21, "RPBE": 4.29}, "with zero-point energies": {"r²SCAN": 4.37, "r²SCAN+rVV10": 4.25, "PBEsol": 4.22, "RPBE": 4.31}}, "agreement": "r²SCAN, r²SCAN+rVV10, PBEsol and RPBE put the static binding energy from 4.21 to 4.36 eV, a spread of 3% of r²SCAN's value.", "log₁₀ of the vacancies per host atom that would trap half of the guests": {"100 °C": {"r²SCAN": -59.1, "r²SCAN+rVV10": -57.5, "PBEsol": -57.1, "RPBE": -58.3}, "400 °C": {"r²SCAN": -32.9, "r²SCAN+rVV10": -32.0, "PBEsol": -31.8, "RPBE": -32.4}, "800 °C": {"r²SCAN": -20.7, "r²SCAN+rVV10": -20.1, "PBEsol": -20.0, "RPBE": -20.4}}, "in r²SCAN": {"form": "The guest is on a site of N, 0.0 Å from its centre.", "guest's nearest atoms' distances, Å": {"Ta": [2.49, 2.49, 2.49, 2.49], "N": [3.02, 3.02, 3.02, 3.02, 3.07, 3.07, 3.07, 3.07, 3.07, 3.07, 3.07, 3.07]}, "guest's Bader charge, e": -0.72, "guest's Bader volume, Å³": 17.9, "quanta of the guest's vibrations, meV": [13, 45, 45], "relaxation volume, Å³": 13.4, "strain energy of the fixed cell, eV": 0.12, "atoms around the guest (x y z from it, Å)": "Ta 2.32 -0.92 0.00; Ta 0.92 2.32 0.00; Ta -0.92 -2.32 0.00; Ta -2.32 0.92 0.00; N 1.24 -2.75 0.00; N -1.24 2.75 0.00; N 2.75 1.24 0.00; N -2.75 -1.24 0.00; N -2.14 0.62 -2.10; N -0.62 -2.14 -2.10; N 0.62 2.14 -2.10; N 2.14 -0.62 -2.10; N -2.14 0.62 2.10; N -0.62 -2.14 2.10; N 0.62 2.14 2.10; N 2.14 -0.62 2.10"}}, "at the Ta vacancy": {"lone vacancy's formation energy, eV": {"r²SCAN": 1.9, "r²SCAN+rVV10": 2.14, "PBEsol": 3.01, "RPBE": 1.86}, "solution energy, with the making of the vacancy, eV": {"from Cl₂ gas": {"static": {"r²SCAN": 5.76, "r²SCAN+rVV10": 5.8, "PBEsol": 6.56, "RPBE": 6.02}, "with zero-point energies": {"r²SCAN": 5.79, "r²SCAN+rVV10": 5.84, "PBEsol": 6.59, "RPBE": 6.05}}, "from HCl, leaving H₂": {"static": {"r²SCAN": 6.73, "r²SCAN+rVV10": 6.77, "PBEsol": 7.49, "RPBE": 6.93}, "with zero-point energies": {"r²SCAN": 6.74, "r²SCAN+rVV10": 6.78, "PBEsol": 7.5, "RPBE": 6.93}}}, "binding energy, eV": {"static": {"r²SCAN": 0.91, "r²SCAN+rVV10": 0.83, "PBEsol": 1.23, "RPBE": 1.23}, "with zero-point energies": {"r²SCAN": 0.92, "r²SCAN+rVV10": 0.84, "PBEsol": 1.25, "RPBE": 1.25}}, "agreement": "r²SCAN, r²SCAN+rVV10, PBEsol and RPBE put the static binding energy from 0.83 to 1.23 eV, a spread of 44% of r²SCAN's value.", "log₁₀ of the vacancies per host atom that would trap half of the guests": {"100 °C": {"r²SCAN": -13.7, "r²SCAN+rVV10": -12.6, "PBEsol": -18.1, "RPBE": -18.1}, "400 °C": {"r²SCAN": -8.2, "r²SCAN+rVV10": -7.6, "PBEsol": -10.6, "RPBE": -10.6}, "800 °C": {"r²SCAN": -5.6, "r²SCAN+rVV10": -5.2, "PBEsol": -7.2, "RPBE": -7.2}}, "in r²SCAN": {"form": "The guest is on a site of N, 0.12 Å from its centre. Site with no atom of its own within 0.7 Å: Ta (2.0 Å from the guest). An atom of N (2.6 Å from the guest) lies off the sites, or shares one.", "guest's nearest atoms' distances, Å": {"Ta": [2.45, 2.47, 2.5], "N": [2.63, 3.02, 3.04, 3.05, 3.09, 3.09, 3.1, 3.1, 3.1, 3.13, 3.15, 3.17, 3.18]}, "guest's Bader charge, e": -0.66, "guest's Bader volume, Å³": 18.8, "quanta of the guest's vibrations, meV": [19, 38, 47], "relaxation volume, Å³": 12.3, "strain energy of the fixed cell, eV": 0.1, "atoms around the guest (x y z from it, Å)": "Ta 2.30 -0.85 0.10; Ta -2.27 0.96 0.08; Ta 0.92 2.32 0.01; N -1.00 -2.13 1.17; N -2.11 0.72 -2.04; N -0.65 -2.10 -2.09; N 2.17 -0.58 -2.07; N 0.64 2.19 -2.08; N -1.22 2.83 0.07; N 2.80 1.33 0.09; N -2.91 -1.05 0.02; N -2.08 0.70 2.19; N 1.47 -2.76 0.07; N -0.51 -1.96 2.42; N 2.17 -0.57 2.25; N 0.66 2.21 2.19"}}}, "notes_on_the_results": {"doubts": ["This crystal has empty places, and in the lowest interstitial at least one of its atoms has left its own site, which may take a high barrier. By the quicker settings, the guest in the undisturbed crystal lies about 0.8 eV higher, and would have a higher solution energy, a stronger binding to vacancies and perhaps a lower barrier, by up to that much."]}, "run_times": ["a perfect crystal, relaxed in r²SCAN in VASP, 3 runs (1 to 9 atoms): 60 to 4,619 s each on 32 vCPUs (AMD EPYC).", "a perfect crystal, relaxed in PBEsol in VASP, 2 runs (1 to 9 atoms): 65 to 3,890 s each on 32 vCPUs (AMD EPYC, Intel Xeon).", "a perfect crystal, relaxed in RPBE in VASP, 2 runs (1 to 9 atoms): 53 to 4,510 s each on 32 vCPUs (AMD EPYC).", "a perfect crystal, relaxed in r²SCAN+rVV10 in VASP, 2 runs (1 to 9 atoms): 73 to 2,811 s each on 32 vCPUs (AMD EPYC).", "a reference gas, relaxed in r²SCAN in VASP, with its vibrations, 4 runs (2 atoms): 197 to 351 s each on 16 vCPUs (AMD EPYC).", "a reference gas, relaxed in PBEsol in VASP, with its vibrations, 4 runs (2 atoms): 118 to 195 s each on 16 vCPUs (AMD EPYC).", "a reference gas, relaxed in RPBE in VASP, with its vibrations, 4 runs (2 atoms): 90 to 185 s each on 16 vCPUs (AMD EPYC).", "a reference gas, relaxed in r²SCAN+rVV10 in VASP, with its vibrations, 4 runs (2 atoms): 550 to 1,448 s each on 16 vCPUs (AMD EPYC).", "single points in r²SCAN and r²SCAN+rVV10 in VASP, with Bader charges by critic2, and r²SCAN's levels on the fine mesh, 9 runs (134 to 136 atoms): 3,514 to 16,449 s each on 32 vCPUs (AMD EPYC, Intel Xeon).", "a PBEsol single point in VASP, on the coarse mesh, 9 runs (134 to 136 atoms): 887 to 1,783 s each on 16 vCPUs (AMD EPYC, Intel Xeon).", "a RPBE single point in VASP, on the coarse mesh, 9 runs (134 to 136 atoms): 902 to 1,794 s each on 16 vCPUs (AMD EPYC, Intel Xeon).", "a search for forms and paths with the learned potential PET-MAD-S 1.6, which only proposes structures (136 atoms): 5,226 s on 8 vCPUs (AMD EPYC).", "a search for forms and paths with the learned potential PET-OMat-S 1.0, which only proposes structures (136 atoms): 3,973 s on 8 vCPUs (AMD EPYC).", "the choice of the next runs, with any further paths from the learned potential PET-MAD-S 1.6, 15 runs: 2 to 616 s each on 4 vCPUs (AMD EPYC, Intel Xeon).", "a r²SCAN single point in VASP, to screen a proposed structure, 150 runs (134 to 136 atoms): 564 to 1,938 s each on 16 vCPUs (AMD EPYC, Intel Xeon).", "a r²SCAN relaxation in VASP, with the guest's force constants, 12 runs (135 to 136 atoms): 2,162 to 7,239 s each on 32 vCPUs (AMD EPYC, Intel Xeon).", "a r²SCAN search for a saddle in VASP, with the guest's force constants and a descent to its ends, 13 runs (136 atoms): 2,811 to 23,231 s each on 32 vCPUs (AMD EPYC, Intel Xeon).", "a r²SCAN search for a saddle in VASP, from an elastic band, with the guest's force constants and a descent to its ends, 4 runs (136 atoms): 3,398 to 34,125 s each on 32 vCPUs (AMD EPYC, Intel Xeon).", "PBEsol single points in VASP, with and without spin, 4 runs (135 to 136 atoms): 2,617 to 3,107 s each on 16 vCPUs (AMD EPYC).", "a search for single sites' forms with the learned potential PET-MAD-S 1.6, which only proposes structures, 2 runs (134 atoms): 844 to 1,508 s each on 4 vCPUs (AMD EPYC).", "a search for single sites' forms with the learned potential PET-OMat-S 1.0, which only proposes structures, 2 runs (134 atoms): 623 to 986 s each on 4 vCPUs (AMD EPYC).", "a r²SCAN relaxation in VASP, 3 runs (134 atoms): 2,494 to 3,855 s each on 32 vCPUs (AMD EPYC, Intel Xeon).", "a search for the guest's forms at a vacancy with the learned potential PET-MAD-S 1.6, which only proposes structures, 4 runs (135 atoms): 172 to 622 s each on 8 vCPUs (AMD EPYC, Intel Xeon).", "a search for the guest's forms at a vacancy with the learned potential PET-OMat-S 1.0, which only proposes structures, 2 runs (135 atoms): 153 to 239 s each on 8 vCPUs (AMD EPYC, Intel Xeon)."]}